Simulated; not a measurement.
{"material": "amorphous Ge₃₅Sb₇Te₅₈", "family": "chalcogenide glasses", "design": {"Ge": 35, "As": 0, "Sb": 7, "Si": 0, "Ga": 0, "chalcogens": {"Te": 100}}, "nominal_atomic_percent": {"Ge": 35, "Sb": 7, "Te": 58.0}, "method": "One small cell of this glass, which a learned potential quenched from the melt. r²SCAN-D3 in the DFT code relaxed the atoms without spin, in a cell whose volume the potential had set, and HSE06 was run on the result. A gap lies between a cell's highest filled and lowest empty levels at Γ. The gap without tail states leaves about four orbitals per hundred atoms out of each band. The formation energy is from the elements' crystals, with no correction. The quench is many orders of magnitude faster than any real melt's, and the glass has no hydrogen or pores, so a deposited film may be denser or lighter. This composition may crystallise or unmix when it is really melted. In tests r²SCAN-D3 lowered the potential's resting cells by 20 to 75 meV/atom, so the potential's structures are approximate.", "check_against_measurements": "None of these values has been checked against measurements.", "atoms_in_the_cell": {"Ge": 28, "Sb": 6, "Te": 47}, "shows_crystalline_order": false, "formation_energy_ev_per_atom": 0.039, "r2scan_gap_ev": 0.271, "r2scan_gap_without_tail_states_ev": 0.832, "hse06_gap_ev": 0.452, "hse06_gap_without_tail_states_ev": 1.075, "relaxation": {"converged": true, "steps": 16, "energy_change_ev": -2.2, "largest_force_left_ev_per_angstrom": 0.063}, "structure_from_the_learned_potential": {"cubic_cell_side_angstrom": 13.733, "positions_angstrom": {"Ge": [[1.89, 1.229, 7.986], [4.228, 11.73, 0.782], [10.571, 5.841, 7.462], [0.691, 8.931, 4.086], [8.868, 10.901, 5.401], [10.774, 4.05, 1.151], [10.396, 8.633, 12.276], [8.571, 3.308, 5.139], [2.685, 5.447, 3.408], [7.678, 7.433, 9.972], [7.892, 9.318, 12.798], [0.825, 10.36, 7.712], [5.794, 11.983, 7.011], [10.773, 0.505, 3.301], [1.249, 6.554, 11.434], [2.711, 12.805, 10.642], [2.072, 0.644, 2.475], [12.473, 3.425, 5.19], [6.159, 0.656, 3.027], [3.866, 2.576, 4.987], [6.776, 4.401, 1.373], [0.73, 6.489, 6.963], [6.377, 7.932, 6.309], [9.606, 12.428, 11.393], [1.33, 4.426, 0.878], [8.073, 9.877, 9.074], [1.854, 9.25, 9.769], [4.74, 1.683, 12.943]], "Sb": [[12.932, 4.754, 11.4], [8.6, 7.732, 2.992], [12.562, 0.987, 13.201], [6.433, 6.024, 4.133], [13.341, 11.177, 0.97], [11.989, 10.049, 4.576]], "Te": [[6.338, 13.488, 0.29], [8.987, 8.334, 6.789], [8.505, 12.672, 3.306], [3.003, 6.129, 13.297], [12.966, 4.277, 7.838], [13.284, 1.055, 9.166], [6.131, 7.544, 12.049], [4.405, 7.418, 2.809], [4.023, 2.711, 2.298], [2.197, 13.351, 13.624], [8.59, 3.942, 8.089], [8.826, 6.184, 0.659], [12.611, 8.315, 7.663], [5.347, 9.569, 8.311], [0.101, 8.9, 11.688], [2.483, 9.176, 5.949], [10.41, 12.744, 0.11], [6.434, 5.659, 8.405], [8.453, 2.465, 2.343], [12.819, 2.246, 2.078], [3.907, 12.563, 3.394], [10.02, 6.481, 10.663], [8.464, 12.386, 7.618], [10.573, 1.502, 5.838], [13.624, 12.382, 10.507], [0.168, 6.333, 4.049], [1.772, 9.484, 1.769], [6.21, 10.355, 4.828], [3.657, 4.991, 5.925], [12.756, 5.895, 0.309], [7.14, 9.772, 1.529], [6.651, 3.547, 12.567], [11.42, 9.227, 1.948], [10.437, 2.733, 12.461], [3.703, 10.417, 11.271], [1.183, 2.895, 12.285], [2.683, 6.746, 9.227], [1.406, 1.655, 5.436], [6.033, 1.37, 5.824], [10.737, 10.377, 10.168], [13.133, 12.462, 3.575], [9.585, 0.853, 10.029], [7.127, 11.499, 11.374], [2.852, 12.529, 7.799], [3.688, 2.793, 9.08], [10.427, 5.338, 4.664], [5.124, 0.738, 10.29]]}}, "structure_relaxed_by_dft": {"cubic_cell_side_angstrom": 13.733, "positions_angstrom": {"Ge": [[1.61, 1.054, 8.216], [3.971, 11.704, 0.975], [11.084, 5.935, 6.87], [0.903, 8.844, 4.046], [9.118, 11.306, 5.217], [10.313, 4.108, 1.533], [10.296, 8.986, 12.381], [9.062, 3.145, 5.165], [2.812, 5.222, 3.456], [7.758, 7.34, 10.029], [7.705, 9.357, 12.672], [0.954, 10.437, 7.634], [5.899, 12.431, 7.086], [11.33, 0.061, 3.355], [1.218, 6.341, 11.522], [2.604, 13.021, 10.766], [2.098, 0.8, 2.616], [13.146, 3.342, 4.987], [5.932, 0.362, 3.065], [3.972, 2.432, 5.349], [6.643, 4.765, 1.252], [1.041, 6.488, 6.869], [6.582, 8.541, 6.082], [9.291, 12.411, 11.219], [1.147, 3.985, 0.853], [8.07, 9.662, 8.983], [1.788, 9.318, 9.818], [4.793, 1.81, 12.905]], "Sb": [[12.87, 4.624, 11.392], [8.463, 7.985, 2.899], [11.967, 0.932, 12.766], [6.4, 6.45, 4.412], [13.439, 11.072, 0.923], [12.3, 10.005, 4.711]], "Te": [[6.144, 13.546, 0.348], [9.116, 8.427, 6.748], [8.778, 13.15, 3.288], [2.87, 5.735, 13.45], [13.123, 4.205, 7.559], [12.785, 0.76, 9.142], [5.997, 7.522, 11.916], [4.375, 7.275, 2.735], [4.293, 2.536, 2.652], [1.995, 13.389, 0.163], [9.425, 4.232, 8.186], [8.787, 6.346, 0.618], [12.576, 8.104, 7.535], [5.378, 9.388, 8.241], [0.012, 8.687, 11.695], [2.656, 9.118, 5.996], [10.105, 12.558, 13.657], [6.989, 5.444, 8.328], [8.07, 2.744, 2.517], [12.317, 1.864, 1.746], [3.618, 12.536, 3.649], [10.116, 6.741, 10.902], [8.573, 12.528, 7.645], [11.316, 1.392, 5.637], [13.298, 12.514, 10.973], [0.346, 6.279, 3.884], [1.787, 9.325, 1.623], [6.476, 10.86, 4.749], [3.681, 4.936, 6.043], [12.674, 5.592, 0.327], [6.963, 9.914, 1.398], [6.748, 3.653, 12.513], [11.36, 9.4, 2.134], [9.629, 2.853, 12.262], [3.49, 10.578, 11.41], [0.851, 2.555, 12.184], [2.731, 6.841, 9.406], [1.415, 1.416, 5.574], [6.211, 1.311, 6.157], [10.543, 10.377, 10.022], [13.656, 12.356, 3.546], [9.192, 1.042, 10.038], [6.837, 11.457, 11.204], [2.82, 12.448, 7.938], [3.522, 2.71, 9.101], [10.533, 5.282, 4.214], [5.145, 0.835, 10.324]]}}, "run_times": ["a learned potential's quench at 0.5 K/ps in LAMMPS, 4 melts to a run, 4 runs (400 atoms): 4,372 to 4,573 s each on 4 vCPUs (Intel Xeon).", "a learned potential's quench of 6 small cells in LAMMPS (81 atoms): 304 s on 4 vCPUs (AMD EPYC).", "r²SCAN-D3 relaxation, 6 runs (78 to 83 atoms): 127 to 529 s each on 16 vCPUs (AMD EPYC, Intel Xeon).", "r²SCAN-D3 single point, 6 runs (78 to 83 atoms): 9 to 21 s each on 16 vCPUs (AMD EPYC, Intel Xeon).", "HSE06 single point, 6 runs (78 to 83 atoms): 27 to 77 s each on 16 vCPUs (AMD EPYC, Intel Xeon)."]}